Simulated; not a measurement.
{"title": "Diffusion of Ta through NiSi₂, as an interstitial", "series": ["Guests in NiSi₂, between the sites", "Ta in silicides, between the sites"], "method": "Plane-wave PAW DFT in our DFT code, in a neutral periodic cell of the ideal crystal, of fixed size, at 0 K, with no zero-point energy or spin–orbit coupling. The learned potentials PET-MAD-S 1.6 and PET-OMat-S 1.0 proposed starting structures, and give none of the values. r²SCAN relaxed them with quicker settings: a 2×2×2 k-mesh, a smearing of 0.2 eV, coarser grids, larger cores for a host's late metals, and plane waves that fade out around 390 eV. r²SCAN's energies are single points at those structures, on a 5×5×5 mesh (interpolated from a coarser one) with that cutoff at 510 eV and a search for lower electronic and magnetic states, and are extrapolated from a smearing of 0.1 eV to none. PBEsol, RPBE and optB86b-vdW gave single points on the coarse mesh, with spin only where r²SCAN has moments and with those structures stretched to each one's own lattice, and take r²SCAN's correction for the mesh. Tantalum has 13 valence electrons.", "search": "As the barrier was high, each potential led a search of its own. In the one that is kept, the potential found 32 forms and tried 192 paths between them. Over both, r²SCAN made 48 relaxations, screened the saddles that could matter by single points, and made 18 climbing-image elastic bands, from bent starts. No saddle's vibrations were calculated. The search lets the guest push out a host atom that stays near, but adds no other defect to the ideal crystal. This is diffusion through the perfect lattice, while in a real film grain boundaries are often much faster.", "definitions": "The migration barrier is the highest saddle of the lowest path found on which the guest can travel without end, over the defect's lowest form. The highest saddle over the guest's own element is the solution energy plus the barrier. The guest comes from body-centred cubic Ta. A relaxation volume is by how much the defect would swell a free crystal, and directions are on the conventional cell's three axes.", "known_errors": "Interstitials' barriers in compounds haven't been checked against measurements. In tests, a final mesh 1.6 times as dense moved 9 barriers by 0.01 eV on average (0.4% of their size, and 0.03 eV at most), and 21 vacancies' formation energies by 0.03 eV on average (1.4% of their size, and 0.13 eV at most). Cells of twice the size moved 14 barriers by 0.09 eV on average (3.0% of their size, and 0.39 eV at most), and 12 vacancies' formation energies by 0.07 eV on average (2.3% of their size, and 0.29 eV at most). VASP in our DFT code's place moved 7 barriers by 0.01 eV on average (0.3% of their size, and 0.02 eV at most), and 4 vacancies' formation energies by 0.01 eV on average (0.3% of their size, and 0.02 eV at most). The search can miss a lower path or form. Of 53 routes that a test searched again, twice as hard and with other potentials, 4 ended with a saddle or a resting form over 0.1 eV lower, and 2 with one that much higher, by up to 23% of the barrier. ", "host": {"name": "NiSi₂", "structure": "fluorite", "space_group": "Fm-3m (225)", "r²SCAN lattice constants, Å": [5.386, 5.386, 5.386], "r²SCAN bulk modulus, GPa": 161, "supercell": "192 sites, at least 15.23 Å from their images", "formation energy, eV per atom": {"r²SCAN": -0.35, "PBEsol": -0.45, "RPBE": -0.31, "optB86b-vdW": -0.33}, "r²SCAN mean Bader charges, e": {"Ni": -0.97, "Si": 0.49}, "r²SCAN chemical potentials, in eV from the pure elements'": {"Ni-rich (where Si vacancies cost nothing)": {"Ni": -0.71, "Si": -0.17}, "Si-rich": {"Ni": -1.05, "Si": 0.0}}}, "values": {"migration barrier, eV": {"r²SCAN": 5.37, "PBEsol": 5.12, "RPBE": 4.68, "optB86b-vdW": 4.83}, "solution energy, eV": {"r²SCAN": 0.69, "PBEsol": 0.37, "RPBE": 0.38, "optB86b-vdW": 0.42}, "highest saddle over the guest's own element, eV": {"r²SCAN": 6.06, "PBEsol": 5.49, "RPBE": 5.06, "optB86b-vdW": 5.25}, "directions": "That barrier is for travel in all three dimensions.", "agreement": "r²SCAN, PBEsol, RPBE and optB86b-vdW put the migration barrier from 4.68 to 5.37 eV, a spread of 13% of r²SCAN's value."}, "rates": {"about": "Each is log₁₀ of a rate in s⁻¹, as ν exp(−E/kT) with that functional's energy. ν is 2.7 THz, the frequency in a sine-shaped well of the limiting hop's r²SCAN height, length and mass. That leaves out the entropy and the number of equivalent hops, which can add two or more decades, and an error of 0.1 eV is 0.75 decades at 400 °C.", "one interstitial's passages over the highest saddle": {"100 °C": {"r²SCAN": -60.1, "PBEsol": -56.8, "RPBE": -50.8, "optB86b-vdW": -52.9}, "400 °C": {"r²SCAN": -27.8, "PBEsol": -25.9, "RPBE": -22.6, "optB86b-vdW": -23.8}, "800 °C": {"r²SCAN": -12.8, "PBEsol": -11.6, "RPBE": -9.6, "optB86b-vdW": -10.3}}}, "the lowest form, in r²SCAN": {"form": "The guest lies off the sites, 2.33 Å from the nearest.", "guest's nearest atoms' distances, Å": {"Si": [2.5, 2.5, 2.5, 2.5, 2.5, 2.5, 2.5, 2.5], "Ni": [2.8, 2.8, 2.8, 2.8, 2.8, 2.8]}, "guest's Bader charge, e": 0.81, "guest's Bader volume, Å³": 12.3, "guest's moment, μB": 0.0, "relaxation volume, Å³": 18.1, "atoms around the guest (x y z from it, Å)": "Si -1.45 -1.45 -1.45; Si -1.44 -1.44 1.45; Si -1.45 1.45 -1.44; Si 1.45 -1.44 -1.45; Si 1.45 -1.45 1.44; Si -1.45 1.45 1.44; Si 1.45 1.45 -1.45; Si 1.45 1.45 1.45; Ni 0.00 0.00 2.80; Ni 2.80 0.00 0.00; Ni 0.00 2.80 0.00; Ni 0.00 0.00 -2.80; Ni 0.00 -2.80 0.00; Ni -2.80 0.00 0.00"}, "the highest saddle, in r²SCAN": {"on a hop in which": "an atom of Ni moves 2.84 Å, an atom of Si moves 2.53 Å and the guest moves 2.5 Å", "guest's nearest atoms' distances, Å": {"Ni": [2.3, 2.87, 2.88, 2.89], "Si": [2.46, 2.46, 2.48, 2.57, 2.83]}, "guest's Bader charge, e": 0.99, "guest's Bader volume, Å³": 15.0, "guest's moment, μB": 0.0, "relaxation volume, Å³": 27.0, "atoms around the guest (x y z from it, Å)": "Ni 1.87 -0.94 0.94; Si -0.59 -2.28 -0.71; Si -0.59 0.71 2.28; Si -1.37 1.46 -1.46; Si 2.40 0.66 -0.65; Si -0.43 -1.98 1.98; Ni -1.90 2.00 0.82; Ni -1.90 -0.82 -2.00; Ni 0.92 1.94 -1.94; Si 2.30 -2.23 -0.75; Si 2.29 0.76 2.23; Si -3.28 0.48 -0.48; Si -0.38 0.47 -3.37; Si -0.38 3.37 -0.47"}, "path": {"about": "Energies here are r²SCAN's with the quicker settings, over form A, which is the lowest with the final ones. These hops can be repeated without end, and each round advances the guest by 2.69 Å along [1 0 0] on average.", "forms": {"A": {"energy, eV": 0.0, "form": "The guest lies off the sites, 2.33 Å from the nearest."}, "B": {"energy, eV": 2.58, "form": "The guest is on a site of Ni, 0.11 Å from its centre. An atom of Ni (2.8 Å from the guest) lies off the sites, 2.33 Å from an atom of Si."}, "C": {"energy, eV": 3.37, "form": "The guest is on a site of Si, 0.11 Å from its centre. An atom of Si (2.5 Å from the guest) lies off the sites, 2.33 Å from an atom of Si."}, "D": {"energy, eV": 4.59, "form": "The guest is on a site of Si, 0.09 Å from its centre. An atom of Si (3.9 Å from the guest) lies off the sites, 2.29 Å from an atom of Si."}}, "hops": [{"from": "B", "to": "C", "in which": "an atom of Ni moves 2.84 Å, an atom of Si moves 2.53 Å and the guest moves 2.5 Å", "top, eV": 5.32}, {"from": "C", "to": "D", "in which": "an atom of Si moves 2.47 Å and an atom of Si moves 1.85 Å", "top, eV": 4.71}, {"from": "D", "to": "C", "in which": "an atom of Si moves 2.47 Å and an atom of Si moves 1.85 Å", "top, eV": 4.71}, {"from": "C", "to": "B", "in which": "an atom of Ni moves 2.84 Å, an atom of Si moves 2.53 Å and the guest moves 2.5 Å", "top, eV": 5.32}]}, "run_times": ["r²SCAN relaxation of the perfect supercell, in our DFT code (192 atoms): 103 s on 16 vCPUs (AMD EPYC).", "r²SCAN single points at the full cutoff, on the fine mesh with a search for lower electronic states, and on the coarse mesh, in our DFT code, 4 runs (192 to 193 atoms): 66 to 80 s each on one H100.", "single points in PBEsol, RPBE, optB86b-vdW, in our DFT code, 2 runs (192 to 193 atoms): 13 to 27 s each on one H100.", "relaxations of a reference crystal or molecule in each functional, in our DFT code, 8 runs (1 to 8 atoms): 5 to 19 s each on 8 vCPUs (AMD EPYC).", "a search for forms and paths with the learned potential PET-MAD-S 1.6, which only proposes structures, 2 runs (193 atoms): 2,552 to 5,355 s each on 16 vCPUs (Intel Xeon).", "a stretch of the search for the lowest path, which is many r²SCAN relaxations and elastic bands, in our DFT code, 2 runs (193 atoms): 379 to 1,287 s each on one H100.", "a search for forms and paths with the learned potential PET-OMat-S 1.0, which only proposes structures (193 atoms): 4,495 s on 8 vCPUs (Intel Xeon)."]}